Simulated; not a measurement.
{"formula": "Rb3Nb3O6(BO3)2", "space_group": "P31m", "property": "orbital make-up of the electronic states", "method": {"name": "r²SCAN, with Löwdin's projections of the states", "program": "our DFT code", "known_error": "In our tests on 61 crystals, our DFT code and VASP agreed within 0.05 eV on a centre and 1 point on a share nine times in ten, but another choice of orbitals often changes a share by 10 to 60% of itself, and typically moves a centre by 0.1 eV, or by 0.3 for an early metal's d and 0.7 for a metal's p."}, "notes": ["Our DFT code projects the states on free atoms' orbitals, made orthogonal by Löwdin's method, and our own script averages over energy, so counts and shares are approximate.", "A shell's centre is the mean energy of the middle 80% of its filled states, over all its element's atoms, and its marks are the means around their 10% and 90% points. Its count includes its share of the bonds, so a formally empty shell has one too.", "What a shell has below the lowest energy that is counted, as in the 2s bands of N, O and F, is left out, so its count can be short.", "Energies are from the valence-band top, and states are counted down to −12 eV, or −17 for Rb 4p. A shell may have gaps between its marks, so its centre is a mean and needn't be a level. Weight in a distant band can pull a mark far out, and the centre too.", "The shares of the highest filled and the lowest empty state are means over any states that are degenerate with them. Those within 0.3 eV can differ, since a flatter band nearby can outweigh that state.", "The rest of the states lies in shells that aren't named, such as most elements' outer s, or in no orbital, as between the atoms. Most metals' empty p shells aren't projected on, so their neighbours' counts and shares take in part of that weight.", "These states are calculated without spin–orbit coupling, which would split Rb 4p.", "The remaining notes are on the crystal's structure and ground state.", "In a wide-gap oxide of Ti, V, Nb, Ta, Mo or W, the gap in r²SCAN is typically 0 to 15% below the measured edge of absorption, by our tests."], "values": {"filled_shells": {"Rb 4p": {"electrons_per_atom": 6.0, "centre_eV": -8.42, "lower_mark_eV": -8.6, "upper_mark_eV": -7.7}, "Nb 4d": {"electrons_per_atom": 2.6, "centre_eV": -3.48, "lower_mark_eV": -5.9, "upper_mark_eV": -1.7}, "B 2p": {"electrons_per_atom": 1.1, "centre_eV": -4.26, "lower_mark_eV": -6.1, "upper_mark_eV": -2.3}, "O 2p": {"electrons_per_atom": 4.9, "centre_eV": -2.29, "lower_mark_eV": -5.5, "upper_mark_eV": -0.4}}, "shares_within_0.3_eV_of_the_valence_band_top_percent": {"O 2p": 97, "Nb 4d": 1, "the rest": 1}, "shares_within_0.3_eV_of_the_conduction_band_bottom_percent": {"Nb 4d": 82, "O 2p": 12, "B 2p": 4, "the rest": 3}, "shares_of_the_highest_filled_state_percent": {"O 2p": 98, "the rest": 1}, "shares_of_the_lowest_empty_state_percent": {"Nb 4d": 85, "O 2p": 9, "B 2p": 5, "the rest": 2}}, "structure": {"cell": {"a": 8.85, "c": 4.02}, "sites": [["Rb", "3c", 0.404, 0, 0], ["Nb", "3c", 0.7549, 0, 0.4731], ["B", "2b", "1/3", "2/3", 0.5148], ["O", "3c", 0.1752, 0, 0.5109], ["O", "3c", 0.7404, 0, 0.0186], ["O", "6d", 0.1916, 0.6907, 0.5153]], "relaxed_in": "r²SCAN", "starting_structure": "a guess, made by putting other elements into another crystal's structure, and relaxing or resizing it with learned potentials"}, "ground_state": {"method": "r²SCAN", "program": "our DFT code", "energy_above_hull_meV_per_atom": 0, "magnetic_order": "none"}, "notes_on_the_results": {"notes": ["The highest energy at which Rb 4p holds most of the states is −8.20 eV, and the next band begins 1.35 eV above that."]}, "run_times": {"this_property": ["Our DFT code, r²SCAN single point with density of states (20 atoms, 96 k-points, 896-point k-mesh for the density of states): 72 s on 16 vCPUs (Intel Xeon)."]}}